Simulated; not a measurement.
{"reaction": "SiF4 + GeH2 → GeH2FSiF3", "what": "Insertion in the gas: GeH2 inserts into the Si–F bond.", "about": "One reaction of two uncharged molecules in the gas. The first is a precursor for atomic layer or chemical vapour deposition, a fragment of one or the product of its earlier exchanges, and the other a co-reactant, etchant, by-product or radical that it may meet. Such reactions run where doses overlap, and are only analogues of those on a surface. The reaction was listed by rule, so the same pair may react faster in another way, and its molecules may never have been made. Each is taken as a monomer, though some, such as BH3 and many of Al's, dimerise. Formulas show which atoms are joined, and no multiple bonds.", "method": {"program": "PySCF 2.15.1, in Gaussian basis sets with density fitting. Elements beyond Kr have scalar-relativistic core potentials, and lighter ones no relativity.", "search": "The learned potential OrbMol-v2 searched each molecule's shapes, conformers and spins. It sought the path from random guesses with the bonds half made, and by drawing the free molecules together, and followed each saddle down on both sides. Isomers of one complex are taken to interconvert freely.", "structures": "The lowest few forms of each molecule and the lowest path's saddles were relaxed in ωB97X-D3(BJ), in def2-TZVP with def2-SVP on C and H. So were that path's intermediates, and the reactants' complex and the deepest one where the potential binds them by over 34 kJ/mol, in one whole spin. That functional also gave the harmonic vibrations (by finite differences), the dipoles, the Mayer bond orders and the Hirshfeld charges, whose free atoms are spherical, spin-restricted Hartree–Fock ones.", "energies": "Single points on those structures in def2-TZVPD, with no counterpoise correction. ωB97M-V is the main method, and each molecule has the spin that is lowest in it. Open shells are unrestricted, and so is a singlet saddle, pair's complex or molecule with a partly filled d shell, where ωB97X-D3(BJ) finds that lower. Those states were tested for stability only in that functional, from which the others start. The d⁰ molecules of Cr, Ru and Os were tested too, unless a doubt says otherwise, but are taken as open shells only where all four functionals prefer that by 8 kJ/mol or more, since exact exchange favours it. Other singlet molecules are restricted and untested. r²SCAN has no exact exchange, and usually puts barriers too low. Spin–orbit coupling is left out, but for the levels of free O, OH and halogen atoms, which are from separate first-order PBE0 runs in our DFT code.", "CCSD(T)": "On restricted Hartree–Fock orbitals with a frozen core, in def2-TZVPP, plus MP2's change on going to def2-QZVPP. It isn't extrapolated to a complete basis. Transition metals' outer s and p shells, and the d shells of Ga to Br and In to I, are correlated in these valence bases with no counterpoise correction, which overbinds their saddles and complexes (by up to 26 kJ/mol, or 39%, in a few tests in MP2).", "thermal_terms": "Ideal gases at 1 bar, of rigid rotors with unscaled harmonic vibrations, each in one conformer. The entropy of modes under about 100 cm⁻¹ is damped by Grimme's formula. All the methods share these terms.", "rates": "Transition-state theory from the free reactants over each saddle, with Eckart's tunnelling. That is in series with their meeting, as hard spheres 5 Å across, and with the products' parting, by detailed balance with such a meeting (or for a single product, with its falling apart at kT/h). They're forward rates, in the limit of high pressure, with any complex in a steady state. An error of 10 kJ/mol changes one eightfold at 300 °C. The shared entropies' error can be tenfold too, and isn't in the spread."}, "known_errors": ["Against measurements on small molecules, ωB97M-V missed three of our five marks. Its reaction enthalpies are off by 7 kJ/mol on average (8%) in 27 cases with no transition metal, which passed, and by 20 (24%) in 14 with one, which missed. Its 16 rates of abstraction are off threefold on average, which passed. Its 12 other rates are off twentyfold, and their changes between like cases by 106%, which missed. The worst are its only two of transition metals: Ti(NMe2)4 with NH3 is ten million times too slow, for no known reason, and Fe(CO)4 with H2, which changes spin, 20,000 times too fast. Its 20 activation energies are off by 7 kJ/mol (42%), which missed. In that order CCSD(T), which lacks that Ti case, is off by 6%, 16%, elevenfold, eightfold and 21%. Four more cases have no calculated rate. Nearly all the rates are of silanes and germanes, and none is of Mo, W, Ru, Rh or Ir, nor of an exchange between centres, a silylation, an addition to an oxo or a transfer of O.", "In 47 random cases with a rate, most of them small, a separate search from other random starts gave one over ten times higher in 1 (2%), by 300,000 times, and over ten times lower in 2.", "DFT refines only the potential's lowest saddle for a stage, unless that fails. "], "molecules": {"SiF4": {"spin": "singlet", "reacting_bonds": ["Si–F 1.57 Å, order 1.20"], "charges_e": ["Si +0.69"], "dipole_D": 0.0, "symmetry_number": 12}, "GeH2": {"spin": "singlet", "dipole_D": 0.05, "symmetry_number": 2}, "GeH2FSiF3": {"spin": "singlet", "reacting_bonds": ["Si–Ge 2.37 Å, order 0.93", "Ge–F 1.75 Å, order 0.92"], "charges_e": ["Si +0.51", "Ge +0.36"], "dipole_D": 2.21, "symmetry_number": 1}}, "the_parted_bond_in_the_product": "Si–F 3.29 Å, order 0.03", "reaction_enthalpy_at_298_K_kJ_mol": {"ωB97M-V": -56.4, "PW6B95-D3(BJ)": -62.2, "PBE0-D3(BJ)": -78.4, "r²SCAN-D4": -77.7, "CCSD(T)": -55.1, "range": "23.3 kJ/mol, 35% of their mean size", "signs": "agree"}, "of_which_zero_point_kJ_mol": 12.3, "reaction_entropy_at_298_K_J_mol_K": -127.0, "ωB97M-V_reaction_free_energy_at_1_bar_kJ_mol": {"100 °C": -8.5, "200 °C": 4.9, "300 °C": 18.2, "400 °C": 31.4}, "paths": [{"whole_spin": "singlet", "tries": 192, "path": "The lowest found. A lower one may exist.", "stages": [{"saddle_between": "the reactants' complex and the product, by descents in DFT", "imaginary_mode_cm-1": "115i", "enthalpy_over_the_free_reactants_at_298_K_kJ_mol": {"ωB97M-V": 41.2, "PW6B95-D3(BJ)": 34.0, "PBE0-D3(BJ)": 28.8, "r²SCAN-D4": 21.6, "CCSD(T)": 53.7, "range": "32.1 kJ/mol, 90% of their mean size", "signs": "agree"}, "of_which_zero_point_kJ_mol": 9.0, "entropy_at_298_K_J_mol_K": -141.0, "parting": ["Si–F 1.76 Å, order 0.73"], "forming": ["Si–Ge 2.43 Å, order 0.74", "Ge–F 2.08 Å, order 0.33"], "charge_on_the_first_reactants_atoms_e": -0.23, "structure_Å": "F 0.00 0.00 0.00; Si -0.59 -1.47 0.21; F -2.22 -0.84 0.03; F -0.32 -2.24 -1.15; F 0.42 -1.95 1.35; Ge -2.56 -2.66 0.98; H -3.44 -2.22 2.17; H -3.56 -3.35 0.02"}]}], "rates": {"°C": [100, 200, 300, 400], "log10_rate_constant_cm3_per_molecule_and_s": {"ωB97M-V": [-19.5, -18.1, -17.2, -16.5], "PW6B95-D3(BJ)": [-18.5, -17.3, -16.5, -15.9], "PBE0-D3(BJ)": [-17.8, -16.8, -16.0, -15.5], "r²SCAN-D4": [-16.8, -16.0, -15.4, -14.9], "CCSD(T)": [-21.3, -19.5, -18.3, -17.4], "range": [4.5, 3.5, 2.9, 2.5]}, "ωB97M-V_log10_chance_per_collision": [-10.1, -8.7, -7.8, -7.1], "ωB97M-V_limited_at_300_°C_by": "a saddle", "ωB97M-V_tunnelling_factor_at_the_highest_saddle": [1.0, 1.0, 1.0, 1.0]}, "doubts": ["A single product has to lose its energy in collisions, so at a reactor's low pressure the rate can be far lower, or the product may fall apart in another way."], "run_times": ["search over shapes, conformers and spins, with the learned potential OrbMol-v2, 3 runs (3 to 8 atoms): 9 to 18 s each on 4 vCPUs (AMD EPYC, Intel Xeon).", "ωB97X-D3(BJ) relaxations and vibrations, and single points in four functionals, in PySCF, 2 runs (5 to 8 atoms): 58 to 180 s each on 8 vCPUs (AMD EPYC).", "ωB97X-D3(BJ) relaxations and vibrations, and single points in four functionals, in PySCF (3 atoms): 19 s on 4 vCPUs (AMD EPYC).", "search for a reaction's path, with the learned potential OrbMol-v2, 2 runs (8 atoms): 150 to 292 s each on 16 vCPUs (AMD EPYC).", "ωB97X-D3(BJ) saddle search and vibrations, and single points in four functionals, in PySCF (8 atoms): 1,070 s on 8 vCPUs (AMD EPYC).", "CCSD(T) in a triple-zeta basis, and MP2 in that and a quadruple-zeta one, in PySCF, 2 runs (8 atoms): 380 to 743 s each on 16 vCPUs (AMD EPYC).", "CCSD(T) in a triple-zeta basis, and MP2 in that and a quadruple-zeta one, in PySCF (5 atoms): 86 s on 8 vCPUs (AMD EPYC).", "CCSD(T) in a triple-zeta basis, and MP2 in that and a quadruple-zeta one, in PySCF (3 atoms): 7 s on 4 vCPUs (AMD EPYC)."]}